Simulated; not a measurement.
{"series": "Adsorption of compounds of W on Si(110), with one H on each top Si atom", "what_changes": "the ligands", "about": "These values are gathered from the members' own records, and the series may have further members that aren't given here. A pair of members is compared in the methods that have both. The methods disagree on it if two put it in opposite orders, each by more than any stated margin, and it's otherwise too close to tell if one is within that margin. Signs are counted likewise. A percentage is null where the mean size is within the margin. Agreement between methods doesn't show that they're right.", "quantities": [{"quantity": "adsorption energy, in eV", "methods_and_checks": ["Plane-wave PAW DFT, with one adsorbate in a periodic slab's cell. A learned potential proposed the poses, r²SCAN+rVV10 relaxed the best, and the other functionals took its lowest structure, which they relaxed again on metals and left as it was elsewhere, so another form may be lower in them. Each value is for the lowest structure found in which the adsorbate stays whole, counted from the clean slab and the free adsorbate, and is negative for binding. A member that reacted in every start, or in effect in its lowest structure, is missing. Reactions weren't searched for and no barrier was calculated, so a member with no remark on a lower product may be only metastable too. Members can also differ in their cell, as each one's coverage shows, and unlike surfaces in their slab's thickness and in how fully they're ended."], "members": [{"member": "WCl5", "note": "0.8 per nm²; W bonded to the surface's H at 2.22 Å; its class is unchecked against measurements", "r²SCAN+rVV10": -0.44, "rev-vdW-DF2": -0.42, "RPBE-D3": -0.48, "HSE06-D3": -0.67, "ωB97M-V": -0.5}, {"member": "W(CO)6", "note": "0.8 per nm²; no bond to the surface; its class is unchecked against measurements", "r²SCAN+rVV10": -0.34, "rev-vdW-DF2": -0.31, "RPBE-D3": -0.34, "HSE06-D3": -0.44, "ωB97M-V": -0.4}, {"member": "W(NtBu)2(NMe2)2", "note": "0.6 per nm²; no bond to the surface; its class is unchecked against measurements", "r²SCAN+rVV10": -0.64, "rev-vdW-DF2": -0.64, "RPBE-D3": -0.64, "HSE06-D3": -0.8, "ωB97M-V": -0.78}], "agreement": {"margin": 0.05, "all methods": {"on_each_member's_sign": {"agree": 3, "disagree": 0}, "on_each_pair's_order": {"agree": 3, "disagree": 0}}, "rev-vdW-DF2 against r²SCAN+rVV10": {"on_each_member's_sign": {"agree": 3, "disagree": 0}, "on_each_pair's_order": {"agree": 3, "disagree": 0}, "mean_difference": 0.0167, "mean_absolute_difference_as_percent_of_the_mean_size": 3.5, "mean_absolute_difference_in_changes_between_members_as_percent_of_their_mean_size": 10.0}, "RPBE-D3 against r²SCAN+rVV10": {"on_each_member's_sign": {"agree": 3, "disagree": 0}, "on_each_pair's_order": {"agree": 3, "disagree": 0}, "mean_difference": -0.0133, "mean_absolute_difference_as_percent_of_the_mean_size": 2.8, "mean_absolute_difference_in_changes_between_members_as_percent_of_their_mean_size": 13.3}, "HSE06-D3 against r²SCAN+rVV10": {"on_each_member's_sign": {"agree": 3, "disagree": 0}, "on_each_pair's_order": {"agree": 3, "disagree": 0}, "mean_difference": -0.163, "mean_absolute_difference_as_percent_of_the_mean_size": 34.5, "mean_absolute_difference_in_changes_between_members_as_percent_of_their_mean_size": 43.3}, "ωB97M-V against r²SCAN+rVV10": {"on_each_member's_sign": {"agree": 3, "disagree": 0}, "on_each_pair's_order": {"agree": 3, "disagree": 0}, "mean_difference": -0.0867, "mean_absolute_difference_as_percent_of_the_mean_size": 18.3, "mean_absolute_difference_in_changes_between_members_as_percent_of_their_mean_size": 26.7}}}]}